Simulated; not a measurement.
{"property": "local vibrational modes of a defect", "host": "α-quartz SiO₂", "formula": "SiO2", "defect": "Al on a site of Si paired with C on a site of O", "symbol": "Al_Si–C_O", "charge": "+1", "space_group_of_the_host": "P3_221", "series": ["Local modes of C on a site of O paired with another defect, in α-quartz SiO₂", "Local modes of Al_Si–C_O in α-quartz SiO₂, by charge", "Local modes of Al_Si–C_O(+1) across hosts"], "method": "Every value is calculated by DFT, and not measured, in the plane-wave PAW program VASP 6.6.1, and is in the meta-GGA r²SCAN unless it's under another method's name. The cell has 72 sites, on the lattice of r²SCAN in our DFT code, with one mean-value k-point, a cutoff of 500 eV and the PAW files Al, C_GW_new, O_GW_new and Si. Its charge has a uniform background, and its forces no correction for that. Each run began with a rough one in PBEsol, from neutral atoms, whose mismatch in charge can set off a BRMIX warning there. The form and spin that it starts from were the lowest at this charge in HSE06, in a search of many sites, shapes and spins in our DFT code, on an earlier build, in which this charge is stable for some Fermi levels. That leaves out states whose carrier spreads into the host's bands. Such a search misses a lower form in about 4% of cases. r²SCAN relaxed that start, and moved the light atom (C#1) by ±0.02 Å along three axes. The other force constants began as the perfect supercell's in r²SCAN, with guessed springs for new bonds. Those that a local mode needs were then calculated, by further moves along it, until at least 95% of it lay along calculated moves. That analysis is by our own code. To compare methods, the screened hybrid HSE06 and the GGAs PBEsol and RPBE were each set to relax the defect in that cell, and to move it there along the highest of those modes, up to three (only the highest of a degenerate set), allowing for a small change in their shape. All keep that one lattice. Each method's own would change its values. There is no dispersion term, spin–orbit coupling, temperature or zero-point expansion of the lattice.", "lab_check": "For modes of heavier atoms, r²SCAN passed a check against 45 measured lines in semiconductors, with none in an oxide. It found no mode for one. Its harmonic values of the rest were 2.0% off on average and 9% at worst, and its changes between defects in one host were 8% off, with the right sign in 269 of the 270 that were over 3%. HSE06 was about 2% off, and PBEsol and RPBE 3 to 4% too low. Over both H and heavier atoms, 45 isotope shifts were 4.6% off. Most of the measured lines were read in abstracts, reviews and tables, and no mode in a gap of the host's bands was among them.", "known_error": "In 95 defects in oxides, nitrides and other crystals with wide gaps, a cell of about twice this size changed local modes by 0.5% on average and 2.6% at most, but for one that relaxed otherwise. A 2×2×2 k-mesh changed those of about 120 defects by 0.2% on average and 3% at most. Harder PAW files at 950 eV changed 115 defects' modes by 0.5% on average and 7% at most. Moving every atom changed three defects' by at most 0.2%. A mode near a band's edge can count as local in one cell and not in another, and one can be missed if it's weakly localised, above all in a gap, or if it lies mostly on a displaced neighbour. Under 1,000 cm⁻¹ HSE06's values, which come from its forces, are now and then rough. ", "definitions": "A local mode here lies outside the perfect crystal's phonon bands (over 1% above their top, or in a gap and 2.5% clear of them), and has at least 30% of its kinetic energy on the light atoms and their neighbours. The defect's other atoms may have modes of their own, which are given apart, and only where they were calculated and lie over 2% above the bands. The point group is that of the atoms within about 3 Å of the defect, to 0.05 Å. Modes that it makes degenerate are given as one, at their mean, since the cell's shape and its k-points can split them, and can lower the point group too. Wavenumbers are harmonic unless they're called anharmonic, and are for each element's commonest isotope. Whether a mode shows in infrared absorption or Raman scattering isn't calculated. A light atom's force constants and own wavenumbers are with every other atom held, along its three principal axes, and aren't lines of a spectrum. Its quartiles are those of the wavenumbers among which its kinetic energy along that axis is shared once all atoms move. Inside the host's bands these are rough, since they rest mostly on the perfect crystal's force constants, and are no sharp lines. A small v is a vacancy.", "structure_in_r²SCAN": {"shape": "One C lies 0.54 Å from a 2-fold site of O, with 1 O at 1.29 Å, 1 Si at 1.92 Å and 1 Al at 2.00 Å. One Al lies between the sites, with 3 O at 1.67 to 1.94 Å and 1 C at 2.00 Å. A 4-fold site of Si is empty, 1.32 Å from the C and 1.45 Å from the Al. Those two atoms are 2.00 Å apart.", "point_group": "C1", "atoms_Å": {"C#1": "0.000 0.000 0.000", "O#2": "-0.270 -0.691 1.052", "Si#3": "-0.991 0.944 -1.346", "Al#4": "1.823 -0.586 -0.577"}, "largest_force_left_eV/Å": 0.01}, "electrons_in_r²SCAN": {"net_spin_μB": 0, "least_gap_within_one_spin_at_the_k_point_eV": 2.23, "energies_of_other_net_spins_above_it_unrelaxed_eV": {"2 μB": 1.23}}, "top_of_the_host's_phonon_bands_in_r²SCAN": "1226 cm⁻¹, from the force constants of a perfect cell of 144 sites. Those lack the long-range field of the longest longitudinal optical waves, which may lie higher, or in a gap. Without that field a gap among the optical bands can also close, and a mode in it then isn't listed.", "local_modes": [{"r²SCAN_wavenumber_cm⁻¹": 1450, "degeneracy": 1, "lies": "18% above the host's phonon bands", "motion": "It mainly stretches O#2–C#1.", "shares_of_its_kinetic_energy": {"C#1": 0.58, "O#2": 0.39}, "moves_for_a_longest_of_1": {"C#1": "0.18 0.54 -0.82", "O#2": "-0.19 -0.36 0.58", "Si#3": "0.03 -0.04 0.05"}, "changes_of_bonds_with_those_moves": {"C#1–O#2": 1.7, "C#1–Si#3": -0.82, "C#1–Al#4": -0.26}, "direction_of_C#1's_move": "35° from the c axis", "isotopes_in_r²SCAN": [{"change": "¹³C in place of ¹²C at C#1", "wavenumber_cm⁻¹": 1417, "shift_cm⁻¹": -32.9}, {"change": "¹⁸O in place of ¹⁶O at O#2", "wavenumber_cm⁻¹": 1419, "shift_cm⁻¹": -31.3}], "by_method_cm⁻¹": {"r²SCAN": 1450, "HSE06": 1520, "PBEsol": 1450, "RPBE": 1411}, "methods'_range_as_%_of_their_mean": 7.4}], "light_atoms_in_r²SCAN": [{"atom": "C#1", "neighbours_Å": {"O#2": 1.288, "Si#3": 1.92, "Al#4": 2.0}, "principal_axes": [{"axis": "0.17 0.53 -0.83", "force_constant_eV/Å²": 59.0, "own_wavenumber_cm⁻¹": 1156, "quartiles_cm⁻¹": [500, 1450, 1450]}, {"axis": "0.94 -0.34 -0.02", "force_constant_eV/Å²": 23.6, "own_wavenumber_cm⁻¹": 731, "quartiles_cm⁻¹": [690, 790, 820]}, {"axis": "-0.29 -0.78 -0.56", "force_constant_eV/Å²": 11.3, "own_wavenumber_cm⁻¹": 506, "quartiles_cm⁻¹": [470, 550, 550]}]}], "bonds_by_method_Å": {"C#1–O#2": {"r²SCAN": 1.288, "HSE06": 1.277, "PBEsol": 1.286, "RPBE": 1.296}}, "host_crystal": {"primitive_cell_Å": ["4.9192 0.0000 0.0000", "-2.4596 4.2602 0.0000", "0.0000 0.0000 5.4160"], "supercell_matrices": {"72 sites": [[-1, -2, -1], [1, 2, -1], [2, 0, -1]]}}, "run_times": ["r²SCAN relaxation, force constants and local modes, in VASP, in the small cell (72 atoms): 1,537 s on 16 vCPUs (Intel Xeon).", "HSE06 relaxation and displacements, in VASP, in the small cell (72 atoms): 3,794 s on 16 vCPUs (AMD EPYC).", "PBEsol relaxation and displacements, in VASP, in the small cell (72 atoms): 564 s on 16 vCPUs (Intel Xeon).", "RPBE relaxation and displacements, in VASP, in the small cell (72 atoms): 458 s on 16 vCPUs (AMD EPYC).", "r²SCAN single point at another spin, in VASP, in the small cell (72 atoms): 132 s on 16 vCPUs (AMD EPYC)."]}